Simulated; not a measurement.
{"series": "Competing phases: perovskite BaZrO₃ with n times 1 Ca for Ba, with its cations in a quasi-random order, stress-free", "what_changes": "the share", "about": "These values are gathered from the members' own records, and the series may have further members that aren't given here. A pair of members is compared in the methods that have both. The methods disagree on it if two put it in opposite orders, each by more than any stated margin, and it's otherwise too close to tell if one is within that margin. Signs are counted likewise. A percentage is null where the mean size is within the margin. Agreement between methods doesn't show that they're right.", "quantities": [{"quantity": "its energy over the compounds into which it could split, in meV per formula unit", "methods_and_checks": ["DFT in VASP at 0 K, in small ordered cells, from structures that the learned potential PET-MAD proposed. Each functional has its own relaxations, but for HSE06, which is on the r²SCAN+rVV10 structures. For such cells it has no check against measurements. A doped cell is one arrangement in one shape of cell, either of which can decide the sign of a change."], "members": [{"member": "n = 1 in 8 formula units, Ba₇CaZr₈O₂₄", "r²SCAN+rVV10": 105.6, "PBEsol": 85.4, "LDA": 94.0, "HSE06": 92.0}, {"member": "n = 2 in 8 formula units, Ba₆Ca₂Zr₈O₂₄", "note": "As the cell repeats, its added Ca atoms form endless rows of sites under 4 Å apart. ", "r²SCAN+rVV10": 170.0, "PBEsol": 139.8, "LDA": 151.1, "HSE06": 154.9}, {"member": "n = 4 in 8 formula units, Ba₄Ca₄Zr₈O₂₄", "note": "As the cell repeats, its added Ca atoms form an endless network of sites under 4 Å apart. ", "r²SCAN+rVV10": 201.4, "PBEsol": 168.5, "LDA": 180.9, "HSE06": 184.3}, {"member": "n = 6 in 8 formula units, Ba₂Ca₆Zr₈O₂₄", "note": "As the cell repeats, its remaining Ba atoms form endless rows of sites under 4 Å apart. ", "r²SCAN+rVV10": 140.6, "PBEsol": 119.1, "LDA": 129.6, "HSE06": 128.9}], "agreement": {"margin": 1.5, "all methods": {"on_each_member's_sign": {"agree": 4, "disagree": 0}, "on_each_pair's_order": {"agree": 6, "disagree": 0}}, "PBEsol against r²SCAN+rVV10": {"on_each_member's_sign": {"agree": 4, "disagree": 0}, "on_each_pair's_order": {"agree": 6, "disagree": 0}, "mean_difference": -26.2, "mean_absolute_difference_as_percent_of_the_mean_size": 17.0, "mean_absolute_difference_in_changes_between_members_as_percent_of_their_mean_size": 14.8}, "LDA against r²SCAN+rVV10": {"on_each_member's_sign": {"agree": 4, "disagree": 0}, "on_each_pair's_order": {"agree": 6, "disagree": 0}, "mean_difference": -15.5, "mean_absolute_difference_as_percent_of_the_mean_size": 10.0, "mean_absolute_difference_in_changes_between_members_as_percent_of_their_mean_size": 11.3}, "HSE06 against r²SCAN+rVV10": {"on_each_member's_sign": {"agree": 4, "disagree": 0}, "on_each_pair's_order": {"agree": 6, "disagree": 0}, "mean_difference": -14.4, "mean_absolute_difference_as_percent_of_the_mean_size": 9.3, "mean_absolute_difference_in_changes_between_members_as_percent_of_their_mean_size": 5.6}}}]}